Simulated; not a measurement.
{"formula": "Li5Hf2F13", "space_group": "C2/m", "property": "effective masses", "method": {"name": "r²SCAN without spin–orbit coupling or phonons, as the bare bands' conductivity masses, averaged over each edge's carriers at 300 K", "program": "The DFT code and BoltzTraP2 26.3.1"}, "notes": ["A carrier's mass is the harmonic mean over directions.", "The distance to the next band is the least at one k-point, among the states within 0.1 eV of the edge.", "Coordinates of k are in the reciprocal axes of the conventional cell.", "The remaining notes are on the crystal's structure and ground state.", "The gap of a halide in r²SCAN is typically 25 to 35% too narrow, by our tests."], "caution": "Some of these results are doubtful; see the notes after them.", "structure": {"cell": {"a": 11.243, "b": 5.188, "c": 7.936, "beta": 102.3}, "sites": [["Li", "2a", 0, 0, 0], ["Li", "4i", 0.1717, 0, 0.3961], ["Li", "4i", 0.3009, 0, 0.8217], ["Hf", "4i", 0.4207, 0, 0.2407], ["F", "2d", 0, 0.5, 0.5], ["F", "8j", 0.0643, 0.2515, 0.2642], ["F", "8j", 0.1277, 0.263, 0.9655], ["F", "8j", 0.1959, 0.2561, 0.6666]], "relaxed_in": "r²SCAN", "starting_structure": "a guess, made by putting other elements into another crystal's structure, and relaxing or resizing it with learned potentials"}, "values": {"electron_mass_mₑ": 4.8, "electron_masses_by_direction_mₑ": {"at 15° from the normal to the ab plane": 2.8, "along b": 4.6, "at 15° from a": 22}, "electron_density_of_states_mass_mₑ": 7.0, "effective_density_of_conduction_states_at_300_K_per_cm3": 4.7e+20, "conduction_bottom_at": "zone-boundary point k = (1, 0, 0)", "distance_to_the_next_conduction_band_eV": 0.02, "hole_mass_mₑ": 4.2, "hole_masses_by_direction_mₑ": {"along b": 1.5, "at 6° from [101]": 28, "at 14° from [10−1]": 44}, "hole_density_of_states_mass_mₑ": 12, "effective_density_of_valence_states_at_300_K_per_cm3": 9.8e+20, "valence_top_at": "near k = (0.72, 0, −0.43)", "distance_to_the_next_valence_band_eV": 0.0}, "ground_state": {"method": "r²SCAN", "program": "dft", "energy_above_hull_meV_per_atom": 69, "magnetic_order": "none"}, "notes_on_the_results": {"notes": ["The valence band comes within 0.02 eV of its top at the zone-boundary point k = (1, 0, 0) too."], "on_the_method": {"known_error": "We have no test on bands as narrow as its electrons' and holes', whose masses depend strongly on the functional, and whose real carriers often hop as small polarons."}}, "run_times": {"this_property": ["r²SCAN single point with band energies, 5 runs (20 atoms, 50 k-points): from 13 s (bands at 72 k-points) to 30 s (bands at 320 k-points) on 16 vCPUs (Intel Xeon), summing to 1.8 min.", "r²SCAN single point with band energies (20 atoms, 50 k-points, bands at 1 k-point): 12 s on 4 vCPUs (Intel Xeon).", "BoltzTraP2, band interpolation and Boltzmann transport (20 atoms, 13 bands, 579 irreducible k-points): 7 s on 4 vCPUs (AMD EPYC).", "Together these used 30 vCPU-minutes."]}}